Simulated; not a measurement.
{"reaction": "Ir(Me-amd)(CO)2 + AlH3 → IrH(CO)2 + AlH2(Me-amd)", "what": "Exchange of ligands in the gas: Me-amd on Ir changes places with H on the Al of AlH3.", "abbreviations": {"Me-amd": "N,N'-dimethylacetamidinate, C4H9N2"}, "about": "One reaction of two uncharged molecules in the gas. The first is a precursor for atomic layer or chemical vapour deposition, a fragment of one or the product of its earlier exchanges, and the other a co-reactant, etchant, by-product or radical that it may meet. Such reactions run where doses overlap, and are only analogues of those on a surface. The reaction was listed by rule, so the same pair may react faster in another way, and its molecules may never have been made. Each is taken as a monomer, though some, such as BH3 and many of Al's, dimerise. Formulas show which atoms are joined, and no multiple bonds.", "method": {"program": "PySCF 2.15.1, in Gaussian basis sets with density fitting. Elements beyond Kr have scalar-relativistic core potentials, and lighter ones no relativity.", "search": "The learned potential OrbMol-v2 searched each molecule's shapes, conformers and spins. It sought the path from random guesses with the bonds half made, and by drawing the free molecules together, and followed each saddle down on both sides. Isomers of one complex are taken to interconvert freely.", "structures": "The lowest few forms of each molecule and the lowest path's saddles were relaxed in ωB97X-D3(BJ), in def2-TZVP with def2-SVP on C and H. So were that path's intermediates, and the reactants' complex and the deepest one where the potential binds them by over 34 kJ/mol, in one whole spin. That functional also gave the harmonic vibrations (by finite differences), the dipoles, the Mayer bond orders and the Hirshfeld charges, whose free atoms are spherical, spin-restricted Hartree–Fock ones.", "energies": "Single points on those structures in def2-TZVPD, with no counterpoise correction. ωB97M-V is the main method, and each molecule has the spin that is lowest in it. Open shells are unrestricted, and so is a singlet saddle, pair's complex or molecule with a partly filled d shell, where ωB97X-D3(BJ) finds that lower. Those states were tested for stability only in that functional, from which the others start. The d⁰ molecules of Cr, Ru and Os were tested too, unless a doubt says otherwise, but are taken as open shells only where all four functionals prefer that by 8 kJ/mol or more, since exact exchange favours it. Other singlet molecules are restricted and untested. r²SCAN has no exact exchange, and usually puts barriers too low. Spin–orbit coupling is left out, but for the levels of free O, OH and halogen atoms, which are from separate first-order PBE0 runs in our DFT code.", "thermal_terms": "Ideal gases at 1 bar, of rigid rotors with unscaled harmonic vibrations, each in one conformer. The entropy of modes under about 100 cm⁻¹ is damped by Grimme's formula. All the methods share these terms.", "rates": "Transition-state theory from the free reactants over each saddle, with Eckart's tunnelling. That is in series with their meeting, as hard spheres 5 Å across, and with the products' parting, by detailed balance with such a meeting (or for a single product, with its falling apart at kT/h). They're forward rates, in the limit of high pressure, with any complex in a steady state. An error of 10 kJ/mol changes one eightfold at 300 °C. The shared entropies' error can be tenfold too, and isn't in the spread."}, "known_errors": ["Against measurements on small molecules, ωB97M-V missed three of our five marks. Its reaction enthalpies are off by 7 kJ/mol on average (8%) in 27 cases with no transition metal, which passed, and by 20 (24%) in 14 with one, which missed. Its 16 rates of abstraction are off threefold on average, which passed. Its 12 other rates are off twentyfold, and their changes between like cases by 106%, which missed. The worst are its only two of transition metals: Ti(NMe2)4 with NH3 is ten million times too slow, for no known reason, and Fe(CO)4 with H2, which changes spin, 20,000 times too fast. Its 20 activation energies are off by 7 kJ/mol (42%), which missed. In that order CCSD(T), which lacks that Ti case, is off by 6%, 16%, elevenfold, eightfold and 21%. Four more cases have no calculated rate. Nearly all the rates are of silanes and germanes, and none is of Mo, W, Ru, Rh or Ir, nor of an exchange between centres, a silylation, an addition to an oxo or a transfer of O.", "In 47 random cases with a rate, most of them small, a separate search from other random starts gave one over ten times higher in 1 (2%), by 300,000 times, and over ten times lower in 2.", "DFT refines only the potential's lowest saddle for a stage, unless that fails. "], "molecules": {"Ir(Me-amd)(CO)2": {"spin": "singlet", "reacting_bonds": ["Ir–N 2.08 Å, order 0.51; summed over that group's 2 donor atoms, 1.02"], "charges_e": ["Ir +0.06"], "dipole_D": 4.9, "symmetry_number": 1}, "AlH3": {"spin": "singlet", "reacting_bonds": ["Al–H 1.59 Å, order 0.95"], "charges_e": ["Al +0.49"], "dipole_D": 0.0, "symmetry_number": 6}, "IrH(CO)2": {"spin": "singlet", "reacting_bonds": ["Ir–H 1.54 Å, order 0.97"], "charges_e": ["Ir -0.01"], "dipole_D": 1.49, "symmetry_number": 1}, "AlH2(Me-amd)": {"spin": "singlet", "reacting_bonds": ["Al–N 1.93 Å, order 0.66; summed over that group's 2 donor atoms, 1.31"], "charges_e": ["Al +0.39"], "dipole_D": 4.77, "symmetry_number": 2}}, "reaction_enthalpy_at_298_K_kJ_mol": {"ωB97M-V": -22.3, "PW6B95-D3(BJ)": -28.5, "PBE0-D3(BJ)": -22.3, "r²SCAN-D4": -24.6, "range": "6.2 kJ/mol, 25% of their mean size", "signs": "agree"}, "of_which_zero_point_kJ_mol": 6.2, "reaction_entropy_at_298_K_J_mol_K": 29.6, "ωB97M-V_reaction_free_energy_at_1_bar_kJ_mol": {"100 °C": -34.2, "200 °C": -38.4, "300 °C": -42.8, "400 °C": -47.4}, "rates": {"°C": [100, 200, 300, 400], "log10_rate_constant_cm3_per_molecule_and_s": {"ωB97M-V": [-9.4, -9.3, -9.3, -9.2], "PW6B95-D3(BJ)": [-9.4, -9.3, -9.3, -9.3], "PBE0-D3(BJ)": [-9.4, -9.3, -9.3, -9.2], "r²SCAN-D4": [-9.4, -9.3, -9.3, -9.2], "range": [0.0, 0.0, 0.0, 0.1]}, "ωB97M-V_log10_chance_per_collision": [0.0, 0.0, 0.0, 0.0], "ωB97M-V_limited_at_300_°C_by": "the reactants' meeting, so this is only a ceiling, and the need to line up can make the real rate far lower", "ωB97M-V_tunnelling_factor_at_the_highest_saddle": [1.0, 1.0, 1.0, 1.0]}, "doubts": ["Some of these results are doubtful; see the notes after them."], "notes_on_the_results": {"doubts": ["A stage of the singlet path has no saddle in DFT, and its rate takes that stage to be no bottleneck.", "In DFT the singlet path stops at an intermediate, and the rest of the way wasn't followed, so a higher saddle may have been missed.", "Its highest saddle lies below the free reactants in electronic energy, where transition-state theory overstates the rate. No barrier was sought on the way into the complex before it.", "At 100 °C and 1 bar a complex's free energy in ωB97M-V is 118 kJ/mol under both the free reactants' and the products'. So once collisions have cooled it the pair can be held there, and the products may come far more slowly than this rate, which counts only free reactants."]}, "run_times": ["search over shapes, conformers and spins, with the learned potential OrbMol-v2, 4 runs (4 to 20 atoms): 13 to 117 s each on 4 vCPUs (AMD EPYC, Intel Xeon).", "ωB97X-D3(BJ) relaxations and vibrations, and single points in four functionals, in PySCF, 2 runs (6 to 20 atoms): 769 to 1,633 s each on 16 vCPUs (AMD EPYC).", "ωB97X-D3(BJ) relaxations and vibrations, and single points in four functionals, in PySCF (4 atoms): 15 s on 4 vCPUs (AMD EPYC).", "ωB97X-D3(BJ) relaxations and vibrations, and single points in four functionals, in PySCF (18 atoms): 663 s on 8 vCPUs (AMD EPYC).", "search for a reaction's path, with the learned potential OrbMol-v2 (24 atoms): 1,234 s on 16 vCPUs (AMD EPYC).", "ωB97X-D3(BJ) saddle search and vibrations, and single points in four functionals, in PySCF, 2 runs (24 atoms): 7,514 to 14,868 s each on 16 vCPUs (AMD EPYC).", "ωB97X-D3(BJ) relaxation of a complex, in PySCF (24 atoms): 1,810 s on 16 vCPUs (AMD EPYC).", "ωB97X-D3(BJ) relaxation of a complex, its vibrations, and single points in four functionals, in PySCF, 2 runs (24 atoms): 2,360 to 3,015 s each on 16 vCPUs (AMD EPYC)."]}